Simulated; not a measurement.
{"material": "P4/nmm AgLaOS(102) on Pn-3m Ag₂O(110)", "family": "junctions of semiconductors and insulators", "design": {"substrate": "Ag2O", "film": "AgLaOS", "fit": 1}, "method": "One abrupt interface between two stoichiometric slabs in vacuum, at 0 K, with the film strained to the substrate. Indices are on the axes of each space group's standard setting. Each crystal was relaxed beforehand in r²SCAN+rVV10 in VASP. The learned potential PET-MAD ranked its faces and endings, and with D3 chose the arrangement, and but for magnetic metals and some other magnets set the film's thinning and inner displacements and each slab's far face, which DFT holds as they are. r²SCAN+rVV10 in our DFT code (PAW, 480 eV, dipole correction) relaxed up to 6 Å on each side of the interface, and the same atoms of each slab alone, for up to three pairs of endings. The values are those of the pair with the highest work of separation less the cost of its two cuts, which is the potential's less what the bare slabs gain in DFT. Band edges are those of the unstrained bulk crystals in HSE06, plus any spin–orbit shift from r²SCAN in VASP, lined up by the atoms' potentials in each slab's middle, and followed to the interface along any field there.", "check_against_measurements": {"summary": "The valence offsets were compared with published measurements on 103 pairs, whatever face was measured, and the conduction offsets on 40, many of them derived from measured gaps. They were 0.91 and 0.93 eV off (root mean square). Half of the valence offsets were within 0.38 eV, but 19 missed by over 1 eV, and the worst by 3.9 eV. Sorted afterwards, those with a face that is said to be made neutral by a partly filled plane, or with a warning of a field, did no better than predicting no change, and those with a gap of over 6 eV were about 1.2 eV off. The work and the dipole are unchecked. About a fifth of the library was added after this comparison: most of its magnets, ordered alloys and semimetals, every crystal of over 24 atoms, and those with Pr, Nd or a noble gas.", "properties": {"valence offset": {"bar": "missed, with a mean error in a change of 0.92 eV, against a bar of 0.35 and 1.76 for predicting no change", "least_change_taken_as_resolved": "0.95 eV"}, "conduction offset": {"bar": "missed, with a mean error in a change of 0.70 eV, against a bar of 0.35 and 1.42 for predicting no change", "least_change_taken_as_resolved": "0.95 eV"}}}, "warnings": ["Nothing tests how far the two crystals would react in time, or whether this interface could be grown. Other faces, endings or oxygen contents can give very different values."], "caution": "Some of these results are doubtful; see the notes after them.", "substrate": {"formula": "Ag2O", "space_group": "Pn-3m", "lattice_lengths_A": [4.729, 4.729, 4.729], "face": "(110)", "cells_in_the_ending": 1, "outer_planes_before_relaxing": "Ag, Ag₂O₂ at 1.7 Å (the cut goes through a plane of Ag₂, and leaves it partly filled, with Ag)", "on_the_relaxed_bare_face": "each element's outermost atom lies at a depth of 0.0 Å for Ag and 0.3 Å for O", "hse06_gap_eV": 1.03, "r2scan_rvv10_gap_without_spin_orbit_coupling_eV": 0.24, "spin_orbit_coupling_included": true, "bare_ionisation_energy_eV": 5.61, "bare_electron_affinity_eV": 4.58}, "film": {"formula": "AgLaOS", "space_group": "P4/nmm", "lattice_lengths_A": [4.052, 4.052, 9.009], "face": "(102)", "cells_in_the_ending": 1, "outer_planes_before_relaxing": "AgO, S at 0.3 Å, La₂ at 0.8 Å, S at 1.2 Å", "on_the_relaxed_bare_face": "each element's outermost atom lies at a depth of 0.0 Å for O, 0.2 Å for S, 0.4 Å for Ag and 0.7 Å for La", "note": "The lattice lengths are the unstrained crystal's, and the bare levels the strained film's.", "hse06_gap_eV": 2.39, "r2scan_rvv10_gap_without_spin_orbit_coupling_eV": 1.77, "spin_orbit_coupling_included": true, "bare_ionisation_energy_eV": 5.09, "bare_electron_affinity_eV": 2.7}, "fit": "2 cells of AgLaOS(102) on 3 of Ag₂O(110), with [010] along [1-11], in 94.9 Å² and 222 atoms; the film is strained by +1.1% and −4.4% in the plane and +1.8% along its normal", "values": {"valence_offset_eV": 0.01, "conduction_offset_eV": 1.37, "work_of_separation_J_per_m2": 1.53, "shortest_distance_across_A": 2.41, "interface_dipole_eV": -0.51, "alignment": "between types I and II, as the two valence edges are nearly level"}, "standard_errors": {}, "definitions": {"valence_offset_eV": "The film's valence edge less the substrate's.", "conduction_offset_eV": "The film's conduction edge less the substrate's.", "work_of_separation_J_per_m2": "The energy to part the interface into two relaxed slabs, with the film still strained.", "shortest_distance_across_A": "The shortest distance between an atom of the substrate and one of the film.", "interface_dipole_eV": "How far joining raises the film's levels against the substrate's, from where a common vacuum level puts them."}, "search": ["the learned potential PET-MAD, with D3's dispersion, relaxed 32 placings, and has a work of separation of 1.46 J/m² for this one", "Ag₂O ends, before relaxing and in one cell of its face, in Ag, Ag₂O₂ at 1.7 Å (the cut goes through a plane of Ag₂, and leaves it partly filled, with Ag)", "AgLaOS ends, before relaxing and in one cell of its face, in AgO, S at 0.3 Å, La₂ at 0.8 Å, S at 1.2 Å"], "other_endings": [], "bonding": "shortest distance across 2.41 Å (S–Ag, the film's atom first); contacts within 1.17 times their covalent radii and 0.7 Å of both atoms' shortest: S–Ag 5.3 per nm² at 2.41–2.85 Å, La–O 4.2 per nm² at 2.42–2.59 Å, Ag–Ag 8.4 per nm² at 2.76–3.15 Å", "structure": {"cell_A": [[4.729, 6.687, 0.0], [-9.457, 6.687, 0.0], [0.0, 0.0, 53.76]], "symbols": "Ag Ag Ag O O Ag Ag Ag Ag O O Ag Ag Ag Ag O O Ag Ag Ag Ag O O Ag Ag Ag Ag O O Ag Ag Ag Ag O O Ag Ag Ag Ag O O Ag Ag Ag Ag O O Ag Ag Ag Ag O O Ag Ag Ag Ag O O Ag Ag Ag Ag O O Ag Ag Ag Ag O O Ag Ag Ag Ag O O Ag Ag Ag Ag O O Ag Ag Ag Ag O O Ag Ag Ag Ag O O Ag Ag Ag Ag O O Ag Ag Ag Ag O O Ag Ag Ag Ag O O Ag Ag Ag Ag O O Ag Ag Ag Ag O O Ag Ag O S La La S Ag O Ag O S La La S Ag O Ag O S La La S Ag O Ag O S La La S Ag O Ag O S La La S Ag O Ag O S La La S Ag O Ag O S La La S Ag O Ag O S La La S Ag O Ag O S La La S Ag O Ag O S La La S Ag O Ag O S La La S Ag O Ag O S La La S Ag O", "substrate_atoms": 126, "positions_from_the_learned_potential_A": [[-2.58, 6.7, 7.01], [-0.88, 8.52, 7.95], [-5.6, 4.88, 7.94], [-4.64, 6.7, 7.68], [-2.2, 10.05, 7.77], [-3.38, 10.05, 9.42], [-3.72, 6.69, 9.59], [-5.87, 5.02, 11.13], [-1.14, 8.37, 11.13], [-4.64, 10.04, 11.07], [-2.35, 6.7, 11.16], [-3.55, 6.69, 12.81], [-3.55, 10.03, 12.81], [-1.18, 8.36, 14.48], [-5.91, 5.02, 14.48], [-4.73, 6.69, 14.48], [-2.36, 10.03, 14.48], [-3.55, 10.03, 16.15], [-3.55, 6.69, 16.15], [-5.91, 5.02, 17.82], [-1.18, 8.36, 17.82], [-4.73, 10.03, 17.82], [-2.36, 6.69, 17.82], [-3.55, 6.69, 19.5], [-3.55, 10.03, 19.5], [-1.18, 8.36, 21.17], [-5.91, 5.02, 21.17], [-4.73, 6.69, 21.17], [-2.36, 10.03, 21.17], [-3.55, 10.03, 22.84], [-3.55, 6.69, 22.84], [-5.99, 5.13, 24.42], [-1.03, 8.55, 24.35], [-4.87, 9.93, 24.42], [-2.04, 6.75, 24.26], [-3.36, 6.82, 25.82], [-3.37, 9.96, 25.84], [-1.16, 8.36, 27.62], [-5.56, 4.96, 27.28], [-4.67, 6.83, 27.36], [-2.22, 10.11, 27.53], [-3.13, 11.95, 28.72], [-7.31, 6.7, 7.01], [-5.61, 8.52, 7.95], [-5.6, 11.57, 7.94], [-9.36, 6.7, 7.68], [-6.93, 10.05, 7.77], [1.35, 3.36, 9.42], [-8.45, 6.69, 9.59], [-5.87, 11.71, 11.13], [-5.86, 8.37, 11.13], [0.09, 3.36, 11.07], [-7.08, 6.7, 11.16], [-8.28, 6.69, 12.81], [1.18, 3.34, 12.81], [-5.91, 8.36, 14.48], [3.55, 5.02, 14.48], [0.0, 0.0, 14.48], [2.36, 3.34, 14.48], [1.18, 3.34, 16.15], [-8.28, 6.69, 16.15], [3.55, 5.02, 17.82], [-5.91, 8.36, 17.82], [0.0, 3.34, 17.82], [-7.09, 6.69, 17.82], [-8.28, 6.69, 19.5], [1.18, 3.34, 19.5], [-5.91, 8.36, 21.17], [3.55, 5.02, 21.17], [0.0, 0.0, 21.17], [2.36, 3.34, 21.17], [1.18, 3.34, 22.84], [-8.28, 6.69, 22.84], [3.37, 4.92, 24.67], [-6.14, 8.29, 24.58], [0.06, 3.23, 24.58], [-7.4, 6.65, 24.72], [-8.77, 6.54, 26.32], [1.01, 3.15, 26.42], [-6.49, 7.93, 27.64], [-5.28, 10.44, 27.67], [4.28, 6.37, 28.09], [1.99, 3.07, 28.22], [2.1, 5.49, 27.73], [2.15, 6.7, 7.01], [-0.88, 1.83, 7.95], [-0.87, 4.88, 7.94], [0.09, 6.7, 7.68], [-2.2, 3.36, 7.77], [-3.38, 3.36, 9.42], [1.01, 6.69, 9.59], [-1.14, 5.02, 11.13], [-1.14, 1.69, 11.13], [-4.64, 3.36, 11.07], [2.38, 6.7, 11.16], [1.18, 6.69, 12.81], [-3.55, 3.34, 12.81], [-1.18, 1.67, 14.48], [-1.18, 5.02, 14.48], [0.0, 6.69, 14.48], [-2.36, 3.34, 14.48], [-3.55, 3.34, 16.15], [1.18, 6.69, 16.15], [-1.18, 5.02, 17.82], [-1.18, 1.67, 17.82], [0.0, 10.03, 17.82], [2.36, 6.69, 17.82], [1.18, 6.69, 19.5], [-3.55, 3.34, 19.5], [-1.18, 1.67, 21.17], [-1.18, 5.02, 21.17], [0.0, 6.69, 21.17], [-2.36, 3.34, 21.17], [-3.55, 3.34, 22.84], [1.18, 6.69, 22.84], [-1.01, 4.99, 24.45], [-1.22, 1.6, 24.57], [-4.61, 3.56, 24.58], [2.25, 6.66, 24.6], [0.79, 7.11, 26.07], [-3.41, 3.39, 26.3], [-1.36, 1.61, 27.64], [-1.18, 5.04, 27.61], [0.01, 6.73, 28.12], [-2.45, 3.42, 28.13], [-3.26, 6.65, 28.93], [-6.09, 8.71, 46.52], [-1.35, 5.37, 46.75], [-4.0, 7.24, 46.45], [0.42, 4.12, 45.96], [-3.28, 4.23, 46.03], [-8.35, 7.81, 45.88], [-6.13, 6.24, 45.23], [-1.52, 2.98, 45.21], [-3.98, 7.23, 43.75], [0.76, 3.87, 43.69], [-1.88, 5.74, 43.38], [-6.86, 9.26, 43.01], [-1.17, 2.73, 42.87], [-6.16, 6.26, 42.55], [-4.06, 4.78, 42.2], [0.66, 1.43, 42.22], [-1.82, 5.71, 40.69], [-6.54, 9.03, 40.69], [0.27, 4.23, 40.35], [-4.73, 7.75, 39.96], [-8.46, 7.88, 39.89], [-4.0, 4.72, 39.5], [-1.89, 3.25, 39.15], [-6.66, 6.61, 39.16], [0.29, 4.21, 37.62], [-4.42, 7.53, 37.62], [-7.07, 9.42, 37.28], [-2.61, 6.25, 36.89], [-6.35, 6.39, 36.82], [-1.89, 3.23, 36.43], [0.22, 1.76, 36.08], [-4.54, 5.11, 36.09], [-7.13, 9.43, 34.61], [-2.28, 6.02, 34.57], [-4.93, 7.9, 34.3], [-0.48, 4.75, 33.74], [-4.2, 4.87, 33.77], [0.26, 1.72, 33.37], [-6.93, 7.13, 32.98], [-2.4, 3.61, 33.03], [-4.79, 7.9, 31.11], [-0.2, 4.56, 31.39], [-2.78, 6.42, 31.24], [1.58, 3.27, 30.54], [-2.13, 3.39, 30.61], [-7.1, 7.0, 30.39], [-5.33, 5.2, 30.16], [-0.32, 2.13, 29.99], [-3.72, 12.06, 46.52], [1.01, 8.71, 46.75], [-1.64, 10.59, 46.45], [2.78, 7.46, 45.96], [-0.92, 7.57, 46.03], [-5.99, 11.15, 45.88], [-3.76, 9.58, 45.23], [0.85, 6.32, 45.21], [-1.62, 10.57, 43.75], [3.12, 7.22, 43.69], [0.48, 9.09, 43.38], [-4.5, 12.61, 43.01], [1.19, 6.07, 42.87], [-3.8, 9.6, 42.55], [-1.7, 8.12, 42.2], [3.03, 4.78, 42.22], [0.54, 9.05, 40.69], [-4.17, 12.37, 40.69], [2.64, 7.57, 40.35], [-2.36, 11.09, 39.96], [-6.1, 11.23, 39.89], [-1.64, 8.07, 39.5], [0.47, 6.6, 39.15], [-4.29, 9.95, 39.16], [2.65, 7.56, 37.62], [-2.06, 10.88, 37.62], [-4.71, 12.76, 37.28], [-0.25, 9.6, 36.89], [-3.98, 9.73, 36.82], [0.48, 6.57, 36.43], [2.59, 5.1, 36.08], [-2.18, 8.45, 36.09], [-4.64, 12.72, 34.38], [0.09, 9.36, 34.59], [-2.58, 11.26, 34.33], [1.9, 8.09, 33.77], [-1.84, 8.22, 33.77], [2.63, 5.07, 33.38], [-4.94, 10.04, 33.01], [-0.03, 6.95, 33.04], [-2.77, 11.3, 31.86], [2.19, 7.89, 31.43], [-0.41, 9.71, 31.22], [3.98, 6.66, 30.59], [0.27, 6.75, 30.63], [-4.72, 10.33, 30.31], [-2.47, 9.22, 29.97], [2.08, 5.48, 30.04]], "relaxed_positions_A": [[-2.58, 6.7, 7.01], [-0.88, 8.52, 7.95], [-5.6, 4.88, 7.94], [-4.64, 6.7, 7.68], [-2.2, 10.05, 7.77], [-3.38, 10.05, 9.42], [-3.72, 6.69, 9.59], [-5.87, 5.02, 11.13], [-1.14, 8.37, 11.13], [-4.64, 10.04, 11.07], [-2.35, 6.7, 11.16], [-3.55, 6.69, 12.81], [-3.55, 10.03, 12.81], [-1.18, 8.36, 14.48], [-5.91, 5.02, 14.48], [-4.73, 6.69, 14.48], [-2.36, 10.03, 14.48], [-3.55, 10.03, 16.15], [-3.55, 6.69, 16.15], [-5.91, 5.02, 17.82], [-1.18, 8.36, 17.82], [-4.73, 10.03, 17.82], [-2.36, 6.69, 17.82], [-3.55, 6.69, 19.5], [-3.55, 10.03, 19.5], [-1.18, 8.36, 21.17], [-5.91, 5.02, 21.17], [-4.73, 6.69, 21.17], [-2.36, 10.03, 21.17], [-3.55, 10.03, 22.84], [-3.55, 6.69, 22.84], [-5.96, 5.06, 24.29], [-0.94, 8.45, 24.41], [-4.88, 9.96, 24.41], [-2.03, 6.7, 24.25], [-3.4, 7.04, 25.73], [-3.39, 10.15, 25.83], [-1.08, 8.52, 27.57], [-5.57, 5.44, 27.11], [-4.84, 7.41, 27.14], [-1.93, 10.36, 27.26], [-3.21, 11.61, 28.69], [-7.31, 6.7, 7.01], [-5.61, 8.52, 7.95], [-5.6, 11.57, 7.94], [-9.36, 6.7, 7.68], [-6.93, 10.05, 7.77], [1.35, 3.36, 9.42], [-8.45, 6.69, 9.59], [-5.87, 11.71, 11.13], [-5.86, 8.37, 11.13], [0.09, 3.36, 11.07], [-7.08, 6.7, 11.16], [-8.28, 6.69, 12.81], [1.18, 3.34, 12.81], [-5.91, 8.36, 14.48], [3.55, 5.02, 14.48], [0.0, 0.0, 14.48], [2.36, 3.34, 14.48], [1.18, 3.34, 16.15], [-8.28, 6.69, 16.15], [3.55, 5.02, 17.82], [-5.91, 8.36, 17.82], [0.0, 3.34, 17.82], [-7.09, 6.69, 17.82], [-8.28, 6.69, 19.5], [1.18, 3.34, 19.5], [-5.91, 8.36, 21.17], [3.55, 5.02, 21.17], [0.0, 0.0, 21.17], [2.36, 3.34, 21.17], [1.18, 3.34, 22.84], [-8.28, 6.69, 22.84], [3.35, 4.94, 24.54], [-6.12, 8.3, 24.53], [0.03, 3.18, 24.55], [-7.33, 6.61, 24.64], [-8.81, 6.48, 26.13], [1.06, 3.15, 26.33], [-7.23, 7.57, 28.05], [-4.83, 9.33, 28.23], [4.41, 6.53, 28.0], [2.09, 3.1, 28.09], [3.04, 4.95, 27.57], [2.15, 6.7, 7.01], [-0.88, 1.83, 7.95], [-0.87, 4.88, 7.94], [0.09, 6.7, 7.68], [-2.2, 3.36, 7.77], [-3.38, 3.36, 9.42], [1.01, 6.69, 9.59], [-1.14, 5.02, 11.13], [-1.14, 1.69, 11.13], [-4.64, 3.36, 11.07], [2.38, 6.7, 11.16], [1.18, 6.69, 12.81], [-3.55, 3.34, 12.81], [-1.18, 1.67, 14.48], [-1.18, 5.02, 14.48], [0.0, 6.69, 14.48], [-2.36, 3.34, 14.48], [-3.55, 3.34, 16.15], [1.18, 6.69, 16.15], [-1.18, 5.02, 17.82], [-1.18, 1.67, 17.82], [0.0, 10.03, 17.82], [2.36, 6.69, 17.82], [1.18, 6.69, 19.5], [-3.55, 3.34, 19.5], [-1.18, 1.67, 21.17], [-1.18, 5.02, 21.17], [0.0, 6.69, 21.17], [-2.36, 3.34, 21.17], [-3.55, 3.34, 22.84], [1.18, 6.69, 22.84], [-1.04, 4.93, 24.48], [-1.28, 1.59, 24.58], [-4.59, 3.51, 24.58], [2.18, 6.65, 24.64], [1.06, 6.76, 26.38], [-3.47, 3.45, 26.33], [-1.33, 1.73, 27.59], [-1.22, 5.1, 27.66], [-0.09, 6.8, 28.11], [-2.48, 3.5, 28.13], [-3.37, 6.79, 28.66], [-6.09, 8.76, 46.52], [-1.35, 5.41, 46.75], [-4.0, 7.29, 46.45], [0.42, 4.16, 45.95], [-3.28, 4.27, 46.03], [-8.35, 7.85, 45.88], [-6.13, 6.28, 45.23], [-1.51, 3.02, 45.21], [-3.98, 7.27, 43.75], [0.76, 3.92, 43.69], [-1.88, 5.79, 43.38], [-6.86, 9.31, 43.01], [-1.17, 2.77, 42.86], [-6.16, 6.3, 42.55], [-4.06, 4.82, 42.2], [0.66, 1.48, 42.22], [-1.82, 5.75, 40.69], [-6.53, 9.07, 40.69], [0.27, 4.27, 40.34], [-4.72, 7.79, 39.96], [-8.46, 7.93, 39.89], [-4.0, 4.77, 39.5], [-1.89, 3.3, 39.14], [-6.65, 6.65, 39.16], [0.29, 4.26, 37.62], [-4.42, 7.58, 37.62], [-7.07, 9.46, 37.28], [-2.61, 6.3, 36.89], [-6.35, 6.43, 36.82], [-1.89, 3.27, 36.43], [0.22, 1.8, 36.08], [-4.54, 5.15, 36.09], [-7.12, 9.49, 34.6], [-2.28, 6.06, 34.53], [-4.92, 7.93, 34.23], [-0.46, 4.79, 33.72], [-4.2, 4.91, 33.76], [0.25, 1.77, 33.32], [-7.11, 7.03, 33.21], [-2.4, 3.66, 32.99], [-4.88, 7.91, 31.57], [-0.17, 4.6, 31.34], [-2.82, 6.46, 30.99], [1.6, 3.34, 30.45], [-2.11, 3.44, 30.58], [-7.08, 6.97, 30.49], [-5.25, 5.27, 30.0], [-0.3, 2.17, 29.89], [-3.72, 12.1, 46.52], [1.01, 8.76, 46.75], [-1.64, 10.63, 46.45], [2.78, 7.51, 45.95], [-0.92, 7.61, 46.03], [-5.99, 11.2, 45.88], [-3.76, 9.62, 45.23], [0.85, 6.36, 45.21], [-1.61, 10.61, 43.75], [3.12, 7.26, 43.69], [0.48, 9.13, 43.38], [-4.5, 12.65, 43.01], [1.19, 6.12, 42.86], [-3.79, 9.64, 42.55], [-1.7, 8.17, 42.2], [3.03, 4.82, 42.22], [0.54, 9.1, 40.69], [-4.17, 12.42, 40.69], [2.64, 7.61, 40.34], [-2.36, 11.13, 39.96], [-6.1, 11.27, 39.89], [-1.64, 8.11, 39.5], [0.47, 6.64, 39.14], [-4.29, 9.99, 39.16], [2.66, 7.6, 37.62], [-2.06, 10.92, 37.62], [-4.7, 12.8, 37.28], [-0.24, 9.64, 36.89], [-3.98, 9.78, 36.82], [0.48, 6.61, 36.43], [2.59, 5.15, 36.08], [-2.17, 8.5, 36.09], [-4.73, 12.82, 34.56], [0.09, 9.4, 34.56], [-2.58, 11.29, 34.3], [1.9, 8.13, 33.74], [-1.82, 8.26, 33.76], [2.63, 5.11, 33.31], [-4.8, 10.28, 33.22], [-0.04, 6.99, 32.99], [-2.61, 11.3, 31.77], [2.21, 7.93, 31.39], [-0.43, 9.79, 31.17], [3.99, 6.7, 30.55], [0.3, 6.78, 30.56], [-4.73, 10.35, 30.47], [-2.51, 9.04, 30.04], [2.11, 5.54, 29.89]], "largest_force_eV_per_A": 0.04}, "notes_on_the_results": {"warnings": ["Ag₂O's bare levels, and so the dipole, are those of its partly filled plane, and may be far from a real surface's. So may the line-up, where the crystals hardly bond.", "The joined cell has rearranged, moving an atom of Ag in Ag₂O by 3.2 Å, and another search could end elsewhere.", "Alone, the slab of Ag₂O has rearranged, moving an atom of Ag by 2.4 Å, much as in the joined cell. Its bare levels are that slab's, and the work is measured against it."]}, "run_times": ["structure search with the learned potential PET-MAD and D3 (222 atoms): 762 s on 16 vCPUs (AMD EPYC).", "r²SCAN+rVV10 potentials and edges of a bulk crystal in our DFT code, 2 runs (6 to 8 atoms): 4 to 13 s each on 16 vCPUs (AMD EPYC, Intel Xeon).", "HSE06 band edges of a bulk crystal in our DFT code, 2 runs (6 to 8 atoms): 6 to 17 s each on 16 vCPUs (AMD EPYC, Intel Xeon).", "r²SCAN+rVV10 relaxation of a slab in our DFT code, 3 runs (96 to 222 atoms): 127 to 2,349 s each on 16 vCPUs (Intel Xeon).", "r²SCAN+rVV10 single point of a slab in our DFT code, 3 runs (96 to 222 atoms): 130 to 555 s each on 16 vCPUs (Intel Xeon)."]}